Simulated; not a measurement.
{"material": "amorphous Si₈₂Ta₁₈ oxynitride with 36% N", "family": "silicate, aluminate and oxynitride glasses", "design": {"Al": 0, "Mg": 0, "Sr": 0, "La": 0, "Y": 0, "Sc": 0, "Ta": 18, "Ti": 0, "nitrogen": 36}, "nominal_atomic_percent": {"Si": 29.59, "Ta": 6.5, "O": 40.91, "N": 23.01}, "method": "One small cell of this glass, which a learned potential quenched from the melt. r²SCAN in the DFT code relaxed the atoms without spin, in a cell whose volume the potential had set, and HSE06 was run on the result. A gap lies between a cell's highest filled and lowest empty levels at Γ, so tail and defect states count. The formation energy is from the elements' crystals and O₂ and N₂ molecules, with no correction. The quench is many orders of magnitude faster than any real melt's, and the glass has no hydrogen or pores, so a deposited film may be denser or lighter. This composition may crystallise, unmix or lose nitrogen when it is really melted.", "check_against_measurements": "None of these values has been checked against measurements.", "atoms_in_the_cell": {"N": 17, "O": 31, "Si": 22, "Ta": 5}, "shows_crystalline_order": false, "formation_energy_ev_per_atom": -2.105, "r2scan_gap_ev": 2.563, "hse06_gap_ev": 3.424, "relaxation": {"converged": true, "steps": 6, "energy_change_ev": -0.215, "largest_force_left_ev_per_angstrom": 0.06}, "structure_from_the_learned_potential": {"cubic_cell_side_angstrom": 10.054, "positions_angstrom": {"N": [[2.447, 1.321, 3.615], [5.242, 0.592, 9.799], [2.323, 8.815, 5.247], [4.178, 9.673, 2.134], [1.869, 7.149, 7.644], [6.941, 7.106, 6.202], [9.996, 5.528, 2.089], [7.844, 9.558, 0.631], [4.528, 6.217, 4.947], [8.499, 6.582, 4.324], [3.574, 3.076, 9.18], [4.952, 2.238, 2.505], [4.743, 1.719, 7.381], [6.659, 4.334, 3.509], [1.407, 6.39, 4.835], [1.103, 5.081, 9.644], [1.715, 1.267, 6.544]], "O": [[6.498, 2.643, 5.636], [0.494, 9.357, 0.864], [0.328, 1.013, 8.976], [9.758, 8.093, 6.291], [3.503, 6.153, 9.549], [6.217, 3.24, 9.437], [6.356, 5.95, 8.692], [2.272, 4.505, 7.249], [8.698, 4.055, 5.259], [8.996, 0.913, 6.549], [4.572, 7.523, 7.585], [2.36, 3.621, 1.888], [4.803, 0.703, 4.716], [8.368, 4.759, 10.024], [7.647, 4.092, 7.555], [9.361, 7.16, 0.033], [10.043, 3.04, 7.436], [3.53, 7.178, 2.378], [9.881, 5.518, 7.189], [6.747, 8.627, 8.419], [3.193, 8.766, 9.543], [4.738, 4.776, 1.452], [5.523, 8.11, 0.575], [6.014, 7.609, 3.102], [7.937, 9.281, 4.877], [8.204, 1.79, 4.025], [0.237, 0.285, 4.416], [0.497, 1.869, 1.62], [2.537, 0.94, 0.416], [0.679, 3.464, 3.855], [3.861, 3.077, 5.525]], "Si": [[5.066, 1.947, 5.745], [6.175, 7.273, 7.72], [1.778, 0.418, 4.952], [4.128, 0.998, 3.203], [4.871, 8.116, 2.057], [9.731, 5.573, 0.45], [3.798, 9.98, 0.43], [7.111, 4.548, 9.014], [8.354, 7.811, 5.5], [0.22, 1.439, 7.401], [5.397, 3.755, 2.479], [1.273, 5.558, 8.012], [9.069, 4.174, 6.877], [9.148, 8.655, 0.528], [0.929, 0.833, 0.446], [7.482, 3.168, 4.496], [8.807, 0.572, 4.944], [5.08, 2.121, 9.007], [6.423, 9.323, 9.871], [1.267, 7.669, 6.103], [3.3, 7.457, 8.585], [1.49, 2.546, 2.782]], "Ta": [[10.001, 5.344, 3.884], [3.098, 7.176, 4.252], [6.383, 6.27, 4.396], [3.032, 4.487, 0.325], [2.973, 2.749, 7.184]]}}, "structure_relaxed_by_dft": {"cubic_cell_side_angstrom": 10.054, "positions_angstrom": {"N": [[2.467, 1.314, 3.619], [5.225, 0.599, 9.806], [2.326, 8.821, 5.223], [4.216, 9.65, 2.166], [1.856, 7.17, 7.642], [6.936, 7.083, 6.189], [0.025, 5.585, 2.09], [7.88, 9.657, 0.515], [4.535, 6.33, 4.908], [8.498, 6.564, 4.296], [3.534, 3.077, 9.203], [4.989, 2.231, 2.581], [4.708, 1.789, 7.414], [6.663, 4.332, 3.527], [1.435, 6.386, 4.798], [1.082, 5.097, 9.643], [1.703, 1.285, 6.528]], "O": [[6.437, 2.678, 5.654], [0.509, 9.322, 0.849], [0.38, 1.015, 8.987], [9.778, 8.098, 6.254], [3.51, 6.127, 9.498], [6.195, 3.268, 9.469], [6.375, 5.98, 8.698], [2.271, 4.542, 7.253], [8.679, 4.013, 5.294], [8.994, 0.895, 6.584], [4.556, 7.539, 7.578], [2.354, 3.567, 1.854], [4.799, 0.663, 4.758], [8.341, 4.769, 0.031], [7.658, 4.085, 7.609], [9.303, 7.163, 0.047], [0.002, 3.034, 7.48], [3.601, 7.154, 2.335], [9.879, 5.511, 7.169], [6.73, 8.656, 8.366], [3.189, 8.749, 9.567], [4.731, 4.751, 1.448], [5.561, 8.142, 0.547], [6.111, 7.583, 3.032], [7.937, 9.255, 4.892], [8.157, 1.752, 4.075], [0.237, 0.294, 4.422], [0.477, 1.825, 1.642], [2.544, 0.917, 0.483], [0.657, 3.449, 3.833], [3.796, 3.004, 5.493]], "Si": [[5.04, 1.917, 5.771], [6.156, 7.285, 7.7], [1.776, 0.424, 4.952], [4.15, 0.979, 3.233], [4.937, 8.105, 2.036], [9.72, 5.593, 0.455], [3.801, 9.958, 0.453], [7.102, 4.57, 9.045], [8.361, 7.771, 5.48], [0.226, 1.43, 7.419], [5.413, 3.745, 2.486], [1.257, 5.582, 8.008], [9.06, 4.147, 6.898], [9.139, 8.682, 0.479], [0.933, 0.805, 0.468], [7.463, 3.144, 4.523], [8.808, 0.546, 4.977], [5.045, 2.151, 9.047], [6.431, 9.352, 9.822], [1.279, 7.675, 6.084], [3.302, 7.457, 8.587], [1.477, 2.524, 2.78]], "Ta": [[10.026, 5.353, 3.869], [3.081, 7.224, 4.171], [6.38, 6.255, 4.366], [3.021, 4.492, 0.335], [2.938, 2.781, 7.156]]}}, "run_times": ["a learned potential's quench at 7 K/ps in LAMMPS, 4 melts to a run, 4 runs (399 to 402 atoms): 4,605 to 4,665 s each on 4 vCPUs (AMD EPYC).", "a learned potential's quench of 6 small cells in LAMMPS (83 atoms): 252 s on 4 vCPUs (AMD EPYC).", "r²SCAN relaxation, 6 runs (75 to 83 atoms): 20 to 78 s each on 16 vCPUs (AMD EPYC, Intel Xeon).", "r²SCAN single point, 6 runs (75 to 83 atoms): 5 to 12 s each on 16 vCPUs (AMD EPYC, Intel Xeon).", "HSE06 single point, 6 runs (75 to 83 atoms): 13 to 39 s each on 16 vCPUs (AMD EPYC, Intel Xeon)."]}